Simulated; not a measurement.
{"formula": "Ti2PtP2", "space_group": "P6_3/mmc", "property": "orbital make-up of the electronic states", "method": {"name": "r²SCAN, with Löwdin's projections of the states", "program": "our DFT code", "known_error": "In our tests on 61 crystals, our DFT code and VASP agreed within 0.05 eV on a centre and 1 point on a share nine times in ten, but another choice of orbitals often changes a share by 10 to 60% of itself, and typically moves a centre by 0.1 eV, or by 0.3 for an early metal's d and 0.7 for a metal's p."}, "notes": ["Our DFT code projects the states on free atoms' orbitals, made orthogonal by Löwdin's method, and our own script averages over energy, so counts and shares are approximate.", "A shell's centre is the mean energy of the middle 80% of its filled states, over all its element's atoms, and its marks are the means around their 10% and 90% points. Its count includes its share of the bonds, so a formally empty shell has one too.", "Energies are from the Fermi level, and states are counted down to −12 eV, or −17 for Ti 3d and P 3p. A shell may have gaps between its marks, so its centre is a mean and needn't be a level. Weight in a distant band can pull a mark far out, and the centre too.", "Densities of states are of both spins, and are converged to about 5%, except beside narrow peaks and in dips. Those at the Fermi level are averaged over about 0.1 eV, so beside a steep edge they take in its tail.", "The rest of the states lies in shells that aren't named, such as most elements' outer s, or in no orbital, as between the atoms. Most metals' empty p shells aren't projected on, so their neighbours' counts and shares take in part of that weight.", "These states are calculated without spin–orbit coupling, which would split Pt 5d."], "structure": {"cell": {"a": 3.84, "c": 12.339}, "sites": [["Ti", "4f", "1/3", "2/3", 0.5989], ["Pt", "2b", 0, 0, 0.25], ["P", "2a", 0, 0, 0], ["P", "2c", "1/3", "2/3", 0.25]], "relaxed_in": "r²SCAN", "starting_structure": "a guess, made by putting other elements into a known structure and scaling its cell"}, "values": {"filled_shells": {"Ti 3d": {"electrons_per_atom": 3.0, "centre_eV": -2.35, "lower_mark_eV": -6.4, "upper_mark_eV": -0.5}, "Pt 5d": {"electrons_per_atom": 8.7, "centre_eV": -5.13, "lower_mark_eV": -7.5, "upper_mark_eV": -2.1}, "P 3p": {"electrons_per_atom": 3.9, "centre_eV": -4.68, "lower_mark_eV": -7.7, "upper_mark_eV": -1.7}}, "states_at_the_fermi_level_per_eV_per_atom": 0.37, "mean_states_per_eV_per_atom_in_ranges_from_the_fermi_level": {"−1.5 to 0 eV": 0.54, "−0.3 to 0 eV": 0.22, "0 to 0.3 eV": 0.53, "0 to 1.5 eV": 1.07}, "shares_at_the_fermi_level_percent": {"Ti 3d": 85, "Pt 5d": 5, "P 3p": 4, "the rest": 6}, "states_at_the_fermi_level_per_eV_per_atom_of_its_element": {"Ti 3d": 0.78, "Pt 5d": 0.086, "P 3p": 0.04}}, "ground_state": {"method": "r²SCAN", "program": "our DFT code", "energy_above_hull_meV_per_atom": 187, "magnetic_order": "none"}, "notes_on_the_results": {"notes": ["Within 1.5 eV of the Fermi level the density of states, per eV and atom and averaged over about 0.1 eV, is highest (2.36) at +1.05 eV. It stays above half of that from +0.68 to +1.18 eV. Within 1.5 eV of the Fermi level it is lowest (0.19) at −0.20 eV."]}, "run_times": {"this_property": ["Our DFT code, r²SCAN single point with density of states (10 atoms, 363 k-points, 2,400-point k-mesh for the density of states): 18 s on 16 vCPUs (Intel Xeon)."]}}